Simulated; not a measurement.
{"formula": "La3In", "space_group": "P6_3/mmc", "property": "magnetic ground state among collinear orders", "method": {"name": "r²SCAN", "program": "dft", "known_error": "On metals with no moment on V to Ni or in an f shell in our tests, it told rightly whether a magnet has a net moment or is an antiferromagnet in 4 of 7, gave moments to 7 of 18 that have no magnetic order, and made weak magnets' moments several times too large. Its competing phases and elements may have used any of our builds. Put on one zero, their energies agreed within 0.13 meV per atom in nine of ten, but about one magnetic run in fifty ended in another state."}, "notes": ["The moments are spins alone, and a site's is that within a sphere whose radius is about 0.4 of its atom's shortest bond.", "The polarisation is averaged over about 0.1 eV."], "caution": "Some of these results are doubtful; see the notes after them.", "values": {"magnetic_order": "ferromagnetic", "kind_of_order_is_decided_in_this_method": false, "net_moment_μB_per_formula_unit": 0.7, "magnetisation_T": 0.062, "site_moments_μB": {"La": 0.13}, "spin_polarisation_at_fermi_level_percent": 13, "list_of_orders": [{"order": "parallel spins", "energy_meV_per_magnetic_atom": 0}, {"order": "no moments", "energy_meV_per_magnetic_atom": 10.8}]}, "structure": {"cell": {"a": 7.325, "c": 5.676}, "sites": [["La", "6h", 0.8204, 0.6408, 0.25], ["In", "2c", "1/3", "2/3", 0.25]], "relaxed_in": "r²SCAN", "starting_structure": "a guess, made by putting other elements into another crystal's structure, and relaxing or resizing it with learned potentials"}, "ground_state": {"method": "r²SCAN", "program": "dft", "energy_above_hull_meV_per_atom": 0}, "notes_on_the_results": {"notes": ["By their coarse meshes of k-points, the list's energies can be several meV off.", "The magnetic order is undecided, since the lowest states are too close to rank with confidence. One of them has no moments, and the values are for another. DFT often gives a metal weak moments that the real one lacks, so this one's may not be real.", "This is the lowest state found from 11 collinear starts. The list's distances and energies, per La, are from rougher runs with fewer k-points, on the structure relaxed from parallel spins. With the two compared states relaxed and with the full k-points, the best other state lies 2.4 meV per La higher."]}}